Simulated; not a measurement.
{"capacitor": "A film of tetragonal (P4mm) BaTiO₃ (001), 17 cation planes thick, ending in BaO, at the polar bulk's lattice, between NiO₂-ended LaNiO₃(001) electrodes", "model": "It's a periodic stack at 0 K, which starts as one domain with abrupt, coherent interfaces, though the search may move their outermost anions. One slab of the electrode joins the film's top to the next image's bottom, which shorts the capacitor. The cell's area is 15.7 Å², each plane has 1 of the film's cations, and the electrodes are strained onto it. All but three planes at each face of the film move sideways as one, so in its middle the octahedra can't tilt, nor the film polarise in its plane. Each electrode is centred on the fourfold axis of a simple perovskite's cell, and the stack is held to whatever symmetry it has.", "method": "Plane-wave PAW DFT in VASP 6.6.1 at 520 eV, with 6 irreducible k-points, Gaussian smearing of 0.15 eV and no spin. For each face the learned potential PET-MAD proposed structures, from the registries that keep a simple perovskite's fourfold axis, at one orientation of the electrode. The whole stack's atoms and its third cell vector were then relaxed in r²SCAN+rVV10, with PET-MAD proposing the steps. Every other method is a single point on that structure. A barrier is the distance from the Fermi level to the film's band edge, extrapolated to its outermost cations along the straight line of the electrostatic potential at its middle's atoms, whose slope is the field. In a polar (001) fluorite that line is fitted with a tail from each face, which falls to 31% a plane, so its field is the one that the middle would have without the faces' distortions. r²SCAN+rVV10's edges are those of a crystal that repeats the film's middle, on a Γ-centred mesh and without spin–orbit coupling. Each other method's edges are those, moved by its difference from r²SCAN+rVV10 in the bulk. r²SCAN+rVV10, PBEsol, LDA and RPBE, whose gaps are too small, are each self-consistent in the whole stack. The values with HSE06's edges keep r²SCAN+rVV10's potential and Fermi level in the stack. Here HSE06 is also self-consistent in the whole stack, electrode included, on a coarser mesh of 3 irreducible k-points, of 4×4, with its exact exchange on 2×2. Its difference from r²SCAN+rVV10 on that mesh is added to r²SCAN+rVV10's values on the usual one. A hybrid isn't reliable in metals, so neither HSE06 value is a reference for the other. As a second code, Quantum ESPRESSO 7.5 repeats PBEsol on the same structure and k-points, with PseudoDojo's norm-conserving pseudopotentials at 84 Ry.", "known_errors": "These ideal interfaces miss our marks against measured ones, which are rough, oxidised and full of defects. Our 52 barriers with HSE06's edges are a mean of 0.6 eV (28%) off, counting three that we couldn't calculate as wholly wrong, and their changes between electrodes 0.47 eV (94%), with 71% of signs right. In GaN the Fermi level always came out too near the valence band, by up to 1.2 eV. In our own tests, HSE06 in the whole stack differed from its edges alone by a mean of 0.15 eV, and by up to 0.7 (25%). An electrode twice as thick moved two stacks' barriers by up to 0.07 eV (3%), and Quantum ESPRESSO matched VASP's PBEsol barriers to a mean of 0.01 eV (under 1%). Faces of nearly the same energy can have very different barriers, and the search can miss a lower one. Between HfO₂, Hf₀.₅Zr₀.₅O₂ and ZrO₂ on one electrode, beyond the usual shift between those films, 30% of the barriers differed by over 0.25 eV (14% of their mean), and the worst by 2.5 eV, which can reverse the change on switching. So such a difference may come from the face that was found, and not from the film or electrode.", "numerical_checks": "The relaxation took 8 DFT points, and left a largest force of 0.039 eV/Å. A single point with spin ended with moments of up to 0.97 µB, on Ni, and an energy 0.611 eV a cell lower. A finer k-mesh moves PBEsol's barriers by up to 0.034 eV (1.9% of its gap), and the voltage across the film from -0.517 to -0.566 V (by 10%). Spin moves r²SCAN+rVV10's barriers by up to 0.121 eV (5.4% of its gap), and the voltage across the film from -0.762 to -0.757 V (by 1%).", "doubts": ["Some of these results are doubtful; see the notes after them."], "the_film's_bulk": {"lattice": "stress-free", "atoms_in_its_cell": 5, "that_cell's_r²SCAN+rVV10_edges_A": [3.965, 3.965, 4.061], "angles_deg": [90.0, 90.0, 90.0], "gaps_eV": {"r²SCAN+rVV10": 2.23, "PBEsol": 1.83, "LDA": 1.78, "RPBE": 1.91, "TASK": 2.62, "HSE06": 3.33}, "the_polar_phase's_r²SCAN+rVV10_polarisation_across_the_film_uC_per_cm2": 34.4, "its_PBEsol_optical_permittivity": 5.65}, "the_electrodes": {"crystal": "cubic perovskite LaNiO₃", "face": "NiO₂-ended LaNiO₃(001)", "r²SCAN+rVV10_bulk_a_b_c_A": [3.795, 3.795, 3.795], "principal_strains_to_fit_the_film_percent": [4.5, 4.5], "atomic_planes": 7, "atoms_in_its_first_plane": {"Ni": 1, "O": 2}}, "outcome_polarised_upwards": "It stays polar, with 67% of the bulk's polarisation across its middle.", "barriers_at_the_bottom_and_top_eV": {"HSE06's edges on r²SCAN+rVV10's line-up": {"for_electrons": [2.48, 1.72], "for_holes": [0.83, 1.59]}, "r²SCAN+rVV10": {"for_electrons": [2.09, 1.33], "for_holes": [0.11, 0.88]}, "PBEsol": {"for_electrons": [1.66, 1.15], "for_holes": [0.14, 0.66]}, "LDA": {"for_electrons": [1.61, 1.11], "for_holes": [0.15, 0.64]}, "RPBE": {"for_electrons": [1.75, 1.18], "for_holes": [0.14, 0.71]}, "HSE06 in the whole stack": {"for_electrons": [2.7, 1.58], "for_holes": [0.61, 1.73]}, "PBEsol in Quantum ESPRESSO": {"for_electrons": [1.66, 1.14], "for_holes": [0.14, 0.67]}}, "upward_field_in_the_film_MV_per_cm": {"r²SCAN+rVV10": -2.4, "PBEsol": -1.6, "LDA": -1.5, "RPBE": -1.8, "HSE06 in the whole stack": -3.5, "PBEsol in Quantum ESPRESSO": -1.6}, "barriers_on_the_coarser_mesh_eV": {"r²SCAN+rVV10": {"for_electrons": [1.98, 1.25], "for_holes": [0.22, 0.95]}, "HSE06": {"for_electrons": [2.59, 1.5], "for_holes": [0.72, 1.81]}}, "notes_on_the_results": {"doubts": ["In this stack, spin moves r²SCAN+rVV10's barriers by up to 0.121 eV (5.4% of its gap), and the voltage across the film from -0.762 to -0.757 V (by 1%).", "In this stack, in r²SCAN+rVV10 a band edge at a face is within 0.3 eV of the Fermi level or past it, so carriers may spill into the film and screen it more than they would with the true gap.", "The whole stack's exact exchange is on a halved mesh. "]}, "run_times": ["search for an interface's structure with the learned potential PET-MAD, 2 runs (35 atoms): 47 to 49 s each on 8 vCPUs (AMD EPYC).", "first relaxation of a capacitor with the learned potential PET-MAD (60 atoms): 10 s on 8 vCPUs (AMD EPYC).", "PBEsol single points of a capacitor, and of a crystal that repeats its film's middle, in Quantum ESPRESSO (60 atoms): 1,216 s on 32 vCPUs (AMD EPYC)."]}